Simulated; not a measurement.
{"material": "Fm-3m HfO₂(110) on P-4m2 CdZnTe₂(112) [zincblende (110)]", "family": "junctions of semiconductors and insulators", "design": {"substrate": "CdZnTe2", "film": "HfO2 Fm-3m", "fit": 1}, "method": "One abrupt interface between two stoichiometric slabs in vacuum, at 0 K, with the film strained to the substrate. Indices are on the axes of each space group's standard setting. Each crystal was relaxed beforehand in r²SCAN+rVV10 in VASP. The learned potential PET-MAD ranked its faces and endings, and with D3 chose the arrangement, and but for magnetic metals and some other magnets set the film's thinning and inner displacements and each slab's far face, which DFT holds as they are. r²SCAN+rVV10 in our DFT code (PAW, 480 eV, dipole correction) relaxed up to 6 Å on each side of the interface, and the same atoms of each slab alone, for up to three pairs of endings. The values are those of the pair with the highest work of separation less the cost of its two cuts, which is the potential's less what the bare slabs gain in DFT. Band edges are those of the unstrained bulk crystals in HSE06, plus any spin–orbit shift from r²SCAN in VASP, lined up by the atoms' potentials in each slab's middle, and followed to the interface along any field there.", "check_against_measurements": {"summary": "The valence offsets were compared with published measurements on 103 pairs, whatever face was measured, and the conduction offsets on 40, many of them derived from measured gaps. They were 0.91 and 0.93 eV off (root mean square). Half of the valence offsets were within 0.38 eV, but 19 missed by over 1 eV, and the worst by 3.9 eV. Sorted afterwards, those with a face that is said to be made neutral by a partly filled plane, or with a warning of a field, did no better than predicting no change, and those with a gap of over 6 eV were about 1.2 eV off. The work and the dipole are unchecked. About a fifth of the library was added after this comparison: most of its magnets, ordered alloys and semimetals, every crystal of over 24 atoms, and those with Pr, Nd or a noble gas.", "properties": {"valence offset": {"bar": "missed, with a mean error in a change of 0.92 eV, against a bar of 0.35 and 1.76 for predicting no change", "least_change_taken_as_resolved": "0.95 eV"}, "conduction offset": {"bar": "missed, with a mean error in a change of 0.70 eV, against a bar of 0.35 and 1.42 for predicting no change", "least_change_taken_as_resolved": "0.95 eV"}}}, "known_limit": "Our DFT code often warns that a k-mesh, which is shifted off Γ, lacks the crystal's symmetry. For 107 bulk crystals with that warning, the HSE06 gaps were within 0.1 eV of VASP's. Its effect on the slabs is untested.", "warnings": ["CdZnTe₂ is a small ordered cell, which stands for a crystal whose mixed atoms are usually disordered. Its gap and band edges may differ from a random one's by a few tenths of an eV.", "Nothing tests how far the two crystals would react in time, or whether this interface could be grown. Other faces, endings or oxygen contents can give very different values."], "caution": "Some of these results are doubtful; see the notes after them.", "substrate": {"formula": "CdZnTe2", "space_group": "P-4m2", "lattice_lengths_A": [4.431, 4.431, 6.381], "face": "(112)", "cells_in_the_ending": 1, "outer_planes_before_relaxing": "CdZnTe₂, CdZnTe₂ at 2.3 Å", "on_the_relaxed_bare_face": "each element's outermost atom lies at a depth of 0.0 Å for Te, 0.9 Å for Cd and 0.9 Å for Zn", "hse06_gap_eV": 1.53, "r2scan_rvv10_gap_without_spin_orbit_coupling_eV": 1.36, "spin_orbit_coupling_included": true, "bare_ionisation_energy_eV": 5.37, "bare_electron_affinity_eV": 3.84}, "film": {"formula": "HfO2", "space_group": "Fm-3m", "lattice_lengths_A": [5.038, 5.038, 5.038], "face": "(110)", "cells_in_the_ending": 1, "outer_planes_before_relaxing": "HfO₂, HfO₂ at 1.8 Å", "on_the_relaxed_bare_face": "each element's outermost atom lies at a depth of 0.0 Å for O and 0.3 Å for Hf", "note": "The lattice lengths are the unstrained crystal's, and the bare levels the strained film's.", "hse06_gap_eV": 5.43, "r2scan_rvv10_gap_without_spin_orbit_coupling_eV": 4.29, "spin_orbit_coupling_included": true, "bare_ionisation_energy_eV": 6.69, "bare_electron_affinity_eV": 1.26}, "fit": "3 cells of HfO₂(110) on 1 of CdZnTe₂(112), with [1-1-2] along [1-10], in 56.0 Å² and 139 atoms; the film is strained by +2.5% and +1.6% in the plane and −1.7% along its normal", "values": {"valence_offset_eV": -3.03, "conduction_offset_eV": 0.87, "work_of_separation_J_per_m2": 0.8, "shortest_distance_across_A": 1.87, "interface_dipole_eV": -1.7, "alignment": "straddling (type I), with the lower conduction edge in CdZnTe₂ and the higher valence edge in CdZnTe₂"}, "standard_errors": {}, "definitions": {"valence_offset_eV": "The film's valence edge less the substrate's.", "conduction_offset_eV": "The film's conduction edge less the substrate's.", "work_of_separation_J_per_m2": "The energy to part the interface into two relaxed slabs, with the film still strained.", "shortest_distance_across_A": "The shortest distance between an atom of the substrate and one of the film.", "interface_dipole_eV": "How far joining raises the film's levels against the substrate's, from where a common vacuum level puts them."}, "search": ["the learned potential PET-MAD, with D3's dispersion, relaxed 32 placings, and has a work of separation of 0.86 J/m² for this one", "CdZnTe₂ ends, before relaxing and in one cell of its face, in CdZnTe₂, CdZnTe₂ at 2.3 Å", "HfO₂ ends, before relaxing and in one cell of its face, in HfO₂, HfO₂ at 1.8 Å", "CdZnTe₂'s indices are on its ordered cell's axes, and its (112) is the (110) face of its parent zincblende"], "other_endings": [], "bonding": "shortest distance across 1.87 Å (O–Zn, the film's atom first); contacts within 1.17 times their covalent radii and 0.7 Å of both atoms' shortest: O–Zn 1.8 per nm² at 1.87 Å, Hf–Te 1.8 per nm² at 2.91 Å", "structure": {"cell_A": [[6.266, 0.0, 0.0], [0.0, 8.943, 0.0], [0.0, 0.0, 56.0]], "symbols": "Te Cd Zn Te Te Cd Zn Te Te Cd Zn Te Te Cd Zn Te Te Cd Zn Te Te Cd Zn Te Te Cd Zn Te Te Cd Zn Te Te Cd Zn Te Te Cd Zn Te Hf O O Hf O O Hf O O Hf O O Hf O O Hf O O Hf O O Hf O O Hf O O Hf O O Hf O O Hf O O Hf O O Hf O O Hf O O Hf O O Hf O O Hf O O Hf O O Hf O O Hf O O Hf O O Hf O O Hf O O Hf O O Hf O O Hf O O Hf O O Hf O O Hf O O Hf O O Hf O O Hf O O", "substrate_atoms": 40, "positions_from_the_learned_potential_A": [[1.54, 8.49, 7.6], [2.68, 1.92, 8.41], [2.69, 6.33, 8.45], [1.32, 4.25, 7.76], [4.73, 6.3, 10.04], [0.09, 8.62, 10.0], [0.02, 4.15, 10.04], [4.75, 2.0, 10.24], [1.56, 4.1, 12.23], [3.13, 6.42, 12.34], [3.13, 1.95, 12.34], [1.57, 8.75, 12.43], [4.7, 1.9, 14.48], [0.0, 4.23, 14.57], [0.0, 8.7, 14.57], [4.7, 6.56, 14.67], [1.57, 8.65, 16.72], [3.13, 2.03, 16.81], [3.13, 6.5, 16.81], [1.57, 4.36, 16.9], [4.7, 6.45, 18.95], [0.0, 8.78, 19.05], [0.0, 4.31, 19.05], [4.7, 2.17, 19.14], [1.57, 4.26, 21.19], [3.13, 6.59, 21.28], [3.13, 2.11, 21.28], [1.57, 8.92, 21.37], [4.65, 2.03, 23.45], [6.18, 4.36, 23.46], [0.04, 8.9, 23.58], [4.74, 6.76, 23.56], [1.5, 8.78, 25.8], [3.07, 2.15, 25.85], [3.17, 6.74, 25.68], [1.66, 4.55, 25.58], [4.37, 6.47, 27.95], [6.09, 8.6, 28.21], [0.02, 4.65, 27.59], [5.05, 2.31, 27.86], [4.54, 2.68, 48.07], [4.55, 0.43, 48.35], [0.5, 7.79, 48.4], [5.63, 8.6, 46.83], [1.32, 0.5, 46.6], [3.45, 7.91, 46.52], [2.88, 8.36, 44.56], [5.17, 8.92, 44.78], [1.03, 7.42, 44.61], [5.97, 8.36, 42.93], [5.96, 6.13, 42.93], [5.98, 1.64, 42.93], [2.84, 8.36, 41.18], [4.92, 0.17, 41.18], [0.76, 7.61, 41.18], [5.97, 8.36, 39.43], [5.96, 6.13, 39.43], [3.89, 7.61, 39.43], [2.84, 8.36, 37.67], [4.92, 0.17, 37.67], [0.76, 7.61, 37.67], [5.97, 8.36, 35.92], [5.96, 6.13, 35.92], [3.89, 7.61, 35.92], [2.74, 8.26, 34.25], [5.34, 0.26, 34.05], [0.95, 7.4, 34.33], [5.82, 8.54, 32.12], [5.86, 6.44, 32.32], [3.83, 7.93, 32.53], [2.74, 8.43, 30.89], [4.7, 0.26, 30.54], [0.81, 7.83, 30.31], [0.36, 5.66, 48.07], [0.37, 3.41, 48.35], [2.59, 1.83, 48.4], [1.45, 2.64, 46.83], [3.41, 3.48, 46.6], [5.54, 1.95, 46.52], [4.97, 2.39, 44.56], [0.99, 2.95, 44.78], [3.12, 1.46, 44.61], [1.79, 2.4, 42.93], [1.79, 0.17, 42.93], [1.8, 4.63, 42.93], [4.93, 2.4, 41.18], [0.74, 3.15, 41.18], [2.85, 1.64, 41.18], [1.79, 2.4, 39.43], [1.79, 0.17, 39.43], [5.98, 1.64, 39.43], [4.93, 2.4, 37.67], [0.74, 3.15, 37.67], [2.85, 1.64, 37.67], [1.79, 2.4, 35.92], [1.79, 0.17, 35.92], [5.98, 1.64, 35.92], [4.98, 2.38, 34.21], [0.82, 2.98, 34.22], [2.98, 1.51, 34.12], [1.8, 2.36, 32.51], [1.58, 0.15, 32.48], [5.95, 1.91, 32.09], [4.55, 2.45, 30.72], [1.18, 4.75, 29.06], [2.61, 1.7, 30.7], [2.45, 8.64, 48.07], [2.46, 6.39, 48.35], [4.68, 4.81, 48.4], [3.54, 5.62, 46.83], [5.5, 6.46, 46.6], [1.37, 4.93, 46.52], [0.79, 5.38, 44.56], [3.08, 5.93, 44.78], [5.21, 4.44, 44.61], [3.88, 5.38, 42.93], [3.87, 3.15, 42.93], [3.89, 7.61, 42.93], [0.75, 5.38, 41.18], [2.83, 6.13, 41.18], [4.94, 4.63, 41.18], [3.88, 5.38, 39.43], [3.87, 3.15, 39.43], [1.8, 4.63, 39.43], [0.75, 5.38, 37.67], [2.83, 6.13, 37.67], [4.94, 4.63, 37.67], [3.88, 5.38, 35.92], [3.87, 3.15, 35.92], [1.8, 4.63, 35.92], [0.8, 5.36, 34.19], [2.97, 5.95, 34.05], [5.13, 4.56, 34.1], [4.07, 5.39, 32.3], [3.69, 3.27, 32.48], [1.39, 4.44, 32.26], [0.83, 5.62, 30.67], [2.8, 6.3, 30.98], [5.15, 4.44, 30.77]], "relaxed_positions_A": [[1.54, 8.49, 7.6], [2.68, 1.92, 8.41], [2.69, 6.33, 8.45], [1.32, 4.25, 7.76], [4.73, 6.3, 10.04], [0.09, 8.62, 10.0], [0.02, 4.15, 10.04], [4.75, 2.0, 10.24], [1.56, 4.1, 12.23], [3.13, 6.42, 12.34], [3.13, 1.95, 12.34], [1.57, 8.75, 12.43], [4.7, 1.9, 14.48], [0.0, 4.23, 14.57], [0.0, 8.7, 14.57], [4.7, 6.56, 14.67], [1.57, 8.65, 16.72], [3.13, 2.03, 16.81], [3.13, 6.5, 16.81], [1.57, 4.36, 16.9], [4.7, 6.45, 18.95], [0.0, 8.78, 19.05], [0.0, 4.31, 19.05], [4.7, 2.17, 19.14], [1.57, 4.26, 21.19], [3.13, 6.59, 21.28], [3.13, 2.11, 21.28], [1.57, 8.92, 21.37], [4.64, 2.05, 23.47], [6.16, 4.39, 23.42], [0.03, 8.92, 23.53], [4.73, 6.79, 23.58], [1.57, 8.83, 25.72], [3.02, 2.27, 25.82], [3.2, 6.72, 25.73], [1.59, 4.64, 25.62], [4.35, 6.57, 28.07], [5.92, 8.76, 27.76], [0.02, 4.71, 27.69], [4.92, 2.43, 27.92], [4.52, 2.64, 48.16], [4.53, 0.39, 48.43], [0.49, 7.75, 48.49], [5.61, 8.56, 46.92], [1.31, 0.46, 46.69], [3.44, 7.87, 46.61], [2.86, 8.32, 44.65], [5.16, 8.87, 44.86], [1.02, 7.38, 44.69], [5.96, 8.32, 43.01], [5.95, 6.09, 43.01], [5.97, 1.6, 43.01], [2.83, 8.32, 41.26], [4.9, 0.13, 41.26], [0.75, 7.57, 41.26], [5.96, 8.32, 39.51], [5.95, 6.09, 39.51], [3.88, 7.57, 39.51], [2.83, 8.32, 37.76], [4.9, 0.13, 37.76], [0.75, 7.57, 37.76], [5.96, 8.32, 36.01], [5.95, 6.09, 36.01], [3.88, 7.57, 36.01], [2.75, 8.23, 34.32], [5.34, 0.19, 34.15], [0.97, 7.34, 34.45], [5.82, 8.49, 32.17], [5.86, 6.38, 32.49], [3.83, 7.88, 32.6], [2.71, 8.37, 30.99], [4.66, 0.26, 30.64], [0.78, 7.75, 30.51], [0.34, 5.62, 48.16], [0.36, 3.37, 48.43], [2.57, 1.79, 48.49], [1.43, 2.6, 46.92], [3.4, 3.44, 46.69], [5.53, 1.91, 46.61], [4.95, 2.35, 44.65], [0.98, 2.91, 44.86], [3.11, 1.41, 44.69], [1.78, 2.36, 43.01], [1.77, 0.13, 43.01], [1.79, 4.58, 43.01], [4.91, 2.36, 41.26], [0.73, 3.11, 41.26], [2.83, 1.6, 41.26], [1.78, 2.36, 39.51], [1.77, 0.13, 39.51], [5.97, 1.6, 39.51], [4.91, 2.36, 37.76], [0.73, 3.11, 37.76], [2.83, 1.6, 37.76], [1.78, 2.36, 36.01], [1.77, 0.13, 36.01], [5.97, 1.6, 36.01], [4.97, 2.33, 34.27], [0.83, 2.93, 34.31], [2.99, 1.46, 34.22], [1.78, 2.31, 32.6], [1.57, 0.11, 32.61], [5.93, 1.87, 32.2], [4.5, 2.4, 30.81], [1.19, 4.73, 29.15], [2.57, 1.66, 30.8], [2.43, 8.6, 48.16], [2.45, 6.35, 48.43], [4.66, 4.77, 48.49], [3.52, 5.58, 46.92], [5.48, 6.42, 46.69], [1.35, 4.89, 46.61], [0.78, 5.33, 44.65], [3.07, 5.89, 44.86], [5.2, 4.4, 44.69], [3.87, 5.34, 43.01], [3.86, 3.11, 43.01], [3.88, 7.57, 43.01], [0.74, 5.34, 41.26], [2.82, 6.09, 41.26], [4.92, 4.58, 41.26], [3.87, 5.34, 39.51], [3.86, 3.11, 39.51], [1.79, 4.58, 39.51], [0.74, 5.34, 37.76], [2.82, 6.09, 37.76], [4.92, 4.58, 37.76], [3.87, 5.34, 36.01], [3.86, 3.11, 36.01], [1.79, 4.58, 36.01], [0.78, 5.32, 34.24], [2.98, 5.89, 34.14], [5.13, 4.49, 34.21], [4.07, 5.33, 32.39], [3.67, 3.22, 32.58], [1.37, 4.38, 32.35], [0.81, 5.58, 30.76], [2.78, 6.25, 31.1], [5.15, 4.39, 30.87]], "largest_force_eV_per_A": 0.062}, "notes_on_the_results": {"warnings": ["The joined cell has rearranged, moving an atom of O in HfO₂ by 2.3 Å, and another search could end elsewhere.", "The crystals have begun to react or mix, and the values include that. These atoms have lost at least half of their shortest bonds to their own crystal, and are bonded to the other: 1 O of HfO₂ (from Hf to Zn)."]}, "run_times": ["structure search with the learned potential PET-MAD and D3 (139 atoms): 316 s on 16 vCPUs (Intel Xeon).", "r²SCAN+rVV10 potentials and edges of a bulk crystal in our DFT code, 2 runs (3 to 4 atoms): 5 to 7 s each on 16 vCPUs (AMD EPYC, Intel Xeon).", "HSE06 band edges of a bulk crystal in our DFT code, 2 runs (3 to 4 atoms): 8 s each on 16 vCPUs (AMD EPYC, Intel Xeon).", "r²SCAN+rVV10 relaxation of a slab in our DFT code, 3 runs (40 to 139 atoms): 38 to 1,043 s each on 16 vCPUs (AMD EPYC, Intel Xeon).", "r²SCAN+rVV10 single point of a slab in our DFT code, 3 runs (40 to 139 atoms): 46 to 692 s each on 16 vCPUs (AMD EPYC, Intel Xeon)."]}